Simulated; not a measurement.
{"property": "nucleation of a metal on a surface: a small cluster, flat against heaped", "metal": "Ir", "atoms": 4, "substrate": "Cu(100)", "series": ["Ir clusters on Cu(100), by the number of atoms", "Clusters of 4 atoms on Cu(100), by the metal", "Clusters of 4 Ir atoms, by the substrate"], "slab": "The slab was cut from the bulk crystal, and its lowest 32 atoms are held. Its cell has 80 atoms.", "method": "Plane-wave PAW DFT, with a dipole correction, a 3×3 k-mesh and 0.15 eV of Gaussian smearing, from which the energies are extrapolated to none. r²SCAN+rVV10 (cutoff 570 eV) chose the structures. RPBE (420 eV) and PBEsol (420 eV) relaxed those again wherever they give a value, with no wider search. Each of these has its own lattice constant. In the DFT code each final energy had a search for lower electronic states with collinear spins, which doesn't try every magnetic order. There is no spin–orbit, zero-point or thermal term, and no vibrations were calculated. The free atom is in each method's lowest state, which needn't be the real atom's.", "search": "The learned potentials PET-MAD-S v1.6.0 and PET-OMat-S v1.0.0 (with D3) relaxed 200 random, grown and altered starts, and any that split or came within 4.3 Å of its periodic image was dropped. r²SCAN+rVV10 at 450 eV on a 2×2 k-mesh shifted off Γ began to relax 7 of their low structures, and went on with 5, of which 2 had the full settings. A potential also chose some of the relaxations' steps, but every structure here ends on DFT's own forces (at most 0.06 eV/Å, or 0.08 in the other relaxed methods).", "definitions": "A cluster is heaped if an atom sits on top of others, or stands over 1.2 Å above one and clearly further from the slab, so an upright one counts. Any other is called flat, and can be tilted, puckered or even three-dimensional. Either may be a saddle. One under which a bond of the slab has parted counts apart, as reacted. Reactions, alloying and defects weren't searched for. But for their difference, the energies are of the lower of flat and heaped, and a positive binding is a gain.", "known_errors": "This method missed our own marks against measurements. In r²SCAN+rVV10, dimers' binding on metals had a median error of 47% (0.09 eV; always guessing the measured median gives 34%), too strong in 6 of 14, with the right sign in 10 of 11 changes over 0.1 eV. Lone atoms' binding, nearly all on metals, had a median error of 26% (0.53 eV; always guessing the measured median gives 15%), too strong in 21 of 26, with the right sign in 48 of 62 changes over 0.1 eV. Whether the flat cluster of six is the lower gave the observed wetting in 50 of 59 pairs, and wrongly said 'wets' in 9 and 'does not wet' in 0, while guessing that metals alone are wetted gets 50. No nitride, silica or passivated face was among these. A search of twice the effort from another seed, on 25 random pairs of this sort, ended over 0.1 eV lower for 8 of 129 structures and as much higher for 1 (by at most 1.2 eV, or 11% of that one's binding against free atoms). It found 6 forms that the first hadn't, and missed 3. With a denser mesh (and a metal one layer thicker) or a wider sheet, the binding per atom of 12 clusters of four against free atoms moved by at most 0.09 eV (2%). Heaped less flat moved by at most 0.11 eV (10% of its mean size), but for one case whose new search missed the lowest heap, by 2.0 eV.", "doubts": ["Some of these results are doubtful; see the notes after them."], "energies_eV": {"heaped less flat, for the whole cluster (positive if flat is lower)": {"r²SCAN+rVV10": 1.73, "RPBE": 1.23, "PBEsol": 1.58}, "binding per atom, against lone adatoms": {"r²SCAN+rVV10": 1.04, "RPBE": 0.86, "PBEsol": 1.02}, "binding of the last atom, against a lone adatom": {"r²SCAN+rVV10": 1.49, "RPBE": 1.16, "PBEsol": 1.47}, "energy per atom over the bulk metal": {"r²SCAN+rVV10": 1.51, "RPBE": 1.37, "PBEsol": 1.61}, "binding per atom, against free atoms": {"r²SCAN+rVV10": 6.07, "RPBE": 5.16, "PBEsol": 6.77}, "binding against two clusters, of 2 and 2 atoms": {"r²SCAN+rVV10": 1.96, "RPBE": 1.67, "PBEsol": 2.0}}, "agreement_on_the_sign": {"heaped less flat, for the whole cluster (positive if flat is lower)": "all 3 methods agree", "binding per atom, against lone adatoms": "all 3 methods agree"}, "structures_in_r²SCAN+rVV10": {"surface_cell_ang": [[10.07, 0.0], [0.0, 10.07]], "flat": {"shape": "planar", "raised_atoms": 0, "distances_between_neighbours_ang": [2.44, 2.44, 2.44, 2.44], "each_atom's_nearest_in_the_slab_ang": ["Cu 2.52, Cu 2.54, Cu 2.54, Cu 2.59", "Cu 2.51, Cu 2.54, Cu 2.54, Cu 2.60", "Cu 2.51, Cu 2.54, Cu 2.54, Cu 2.60", "Cu 2.52, Cu 2.54, Cu 2.54, Cu 2.59"], "heights_over_the_clean_slab's_highest_atom_but_H_ang": [1.77, 1.77, 1.77, 1.77], "largest_move_of_a_slab_atom_but_H_ang": 0.17, "bader_charge_e": -1.0, "atoms'_Hirshfeld_moments_muB": [0.9, 0.9, 0.9, 0.9], "moment_of_the_cell_muB": 3.7, "work_function_eV": 4.99, "binding_within_the_cluster_lifted_off_and_frozen_eV": 12.93, "binding_of_that_frozen_cluster_to_the_slab_eV": 11.34, "distance_to_its_periodic_image_ang": 7.6, "atoms_from_its_middle_ang": ["Ir 1.22 -1.22 0.00", "Ir -1.22 -1.22 0.00", "Ir -1.22 1.22 0.00", "Ir 1.22 1.22 0.00"], "nearest_slab_atoms_ang": ["Cu -2.53 -2.54 -1.69", "Cu -2.53 2.54 -1.69", "Cu 2.54 -2.53 -1.69", "Cu 2.54 2.53 -1.69", "Cu -2.60 0.00 -1.75", "Cu 0.00 2.61 -1.74", "Cu 0.00 -2.61 -1.74", "Cu 2.62 0.00 -1.74", "Cu 0.01 0.00 -1.94"]}, "heaped": {"shape": "three-dimensional", "raised_atoms": 1, "distances_between_neighbours_ang": [2.41, 2.41, 2.5, 2.5, 2.54], "each_atom's_nearest_in_the_slab_ang": ["Cu 2.44, Cu 2.47, Cu 2.50, Cu 2.51", "Cu 2.47, Cu 2.50, Cu 2.50, Cu 2.53", "Cu 2.44, Cu 2.47, Cu 2.50, Cu 2.51", "Cu 3.37"], "heights_over_the_clean_slab's_highest_atom_but_H_ang": [1.67, 1.64, 1.67, 3.28], "largest_move_of_a_slab_atom_but_H_ang": 0.16, "bader_charge_e": -0.83, "atoms'_Hirshfeld_moments_muB": [0.6, 0.5, 0.6, 1.0], "moment_of_the_cell_muB": 2.9, "work_function_eV": 4.78, "binding_within_the_cluster_lifted_off_and_frozen_eV": 11.99, "binding_of_that_frozen_cluster_to_the_slab_eV": 10.54, "distance_to_its_periodic_image_ang": 7.6, "atoms_from_its_middle_ang": ["Ir 1.54 -0.98 -0.40", "Ir -0.96 -0.96 -0.42", "Ir -0.98 1.54 -0.40", "Ir 0.41 0.41 1.22"], "nearest_slab_atoms_ang": ["Cu 2.85 0.28 -2.03", "Cu 0.28 2.85 -2.03", "Cu -2.31 -2.31 -2.00", "Cu 2.86 -2.33 -2.00", "Cu -2.32 2.86 -2.00", "Cu -2.41 0.28 -2.04", "Cu 0.28 -2.41 -2.04", "Cu 0.35 0.35 -2.15", "Cu -1.00 -1.00 -3.76", "Cu 1.54 -1.02 -3.79", "Cu -1.02 1.54 -3.79"]}}, "lone_adatom": {"binding_against_the_free_atom_eV": {"r²SCAN+rVV10": 5.02, "RPBE": 4.3, "PBEsol": 5.74}, "in_r²SCAN+rVV10": {"each_atom's_nearest_in_the_slab_ang": ["Cu 2.39, Cu 2.39, Cu 2.39, Cu 2.39"], "heights_over_the_clean_slab's_highest_atom_but_H_ang": [1.55], "largest_move_of_a_slab_atom_but_H_ang": 0.12, "bader_charge_e": -0.51, "atoms'_Hirshfeld_moments_muB": [0.6], "moment_of_the_cell_muB": 0.6, "work_function_eV": 4.59}}, "free_atom's_unpaired_electrons": {"r²SCAN+rVV10": 3.0, "RPBE": 3.0, "PBEsol": 3.0}, "bulk_metal_cohesive_energy_eV": {"r²SCAN+rVV10": 7.58, "RPBE": 6.53, "PBEsol": 8.38}, "clean_slab_in_r²SCAN+rVV10": {"work_function_eV": 4.6}, "other_runs": "Those of the lone adatom, the clean slab and the other references are in this pair's record of two atoms, and each smaller cluster's in its own.", "notes_on_the_results": {"doubts": ["With 4 Ir a learned potential gave a lower structure that came too near its periodic image, such as an endless chain, so a larger cell may hold a lower and longer shape.", "With 3 Ir a reacted structure lies lower in r²SCAN+rVV10, so the intact ones that the energies use are only metastable."]}, "run_times": ["search for a cluster's structures on the learned potential PET-MAD-S v1.6.0 (84 atoms): 491 s on 8 vCPUs (AMD EPYC).", "search for a cluster's structures on the learned potential PET-OMat-S v1.0.0 (84 atoms): 368 s on 8 vCPUs (AMD EPYC).", "r²SCAN+rVV10 points of a first look at a cluster (first steps chosen on PET-MAD-S v1.6.0, corrected to them), in the DFT code, 4 runs (84 atoms): 607 to 803 s each on 8 vCPUs (Intel Xeon).", "r²SCAN+rVV10 points of a first look at a cluster (first steps chosen on PET-OMat-S v1.0.0, corrected to them), in the DFT code, 3 runs (84 atoms): 249 to 432 s each on 8 vCPUs (AMD EPYC, Intel Xeon).", "r²SCAN+rVV10 points that relax a cluster (first steps chosen on PET-OMat-S v1.0.0, corrected to them), in the DFT code, 2 runs (84 atoms): 1,935 to 2,365 s each on 8 vCPUs (AMD EPYC, Intel Xeon).", "r²SCAN+rVV10 points that relax a cluster, with the search for lower states (first steps chosen on PET-OMat-S v1.0.0, corrected to them), in the DFT code, 2 runs (84 atoms): 2,307 to 3,038 s each on 16 vCPUs (Intel Xeon).", "RPBE points that relax a cluster, with the search for lower states (first steps chosen on PET-OMat-S v1.0.0, corrected to them), in the DFT code, 2 runs (84 atoms): 950 to 971 s each on 16 vCPUs (Intel Xeon).", "PBEsol points that relax a cluster, with the search for lower states (first steps chosen on PET-OMat-S v1.0.0, corrected to them), in the DFT code, 2 runs (84 atoms): 551 to 972 s each on 16 vCPUs (AMD EPYC, Intel Xeon).", "r²SCAN+rVV10 single points of a cluster lifted off its slab, with the search for lower states, in the DFT code, 2 runs (4 atoms): 174 to 1,168 s each on 8 vCPUs (Intel Xeon)."]}